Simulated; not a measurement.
{"series": "Wet etching by HF with H₃O⁺, with 3 further water molecules: [M(OH)₃–NH₂]⁻", "what_changes": "the element M", "about": "These values are gathered from the members' own records, and the series may have further members that aren't given here. A pair of members is compared in the methods that have both. The methods disagree on it if two put it in opposite orders, each by more than any stated margin, and it's otherwise too close to tell if one is within that margin. Signs are counted likewise. A percentage is null where the mean size is within the margin. Agreement between methods doesn't show that they're right.", "quantities": [{"quantity": "the free-energy barrier at 25 °C, in kJ/mol, as the largest rise from the separate reactants, their complex or an intermediate", "methods_and_checks": ["Each cluster is a free molecule, whose name gives the bond that breaks after a dash, or as atoms 1 and 2 of its SMILES, and one step's rate isn't a film's etch rate. The functionals' values are def2-TZVPD single points by PySCF 2.15.1, in SMD water unless another continuum is named, on B3LYP-D4's structures, which a learned potential proposed, and with B3LYP-D4's vibrations. Any CCSD(T) is Psi4 1.11's DLPNO, with MP2's correction to the basis limit and ωB97M-V's solvation. The separate reactants are the cluster alone, and the etchant with its waters, each at 1 mol/L but for water, which is pure. Every method's barrier is along the path whose top is the lowest found by ωB97M-V, though it may start from a minimum beside that path, and every method's highest free energy is on that same path, which needn't be the lowest by the other methods. These calculations missed their check against measurements. ωB97M-V's barriers are 13 kJ/mol (17%) off on average for molecules in water, and order 49 of 53 clearly different pairs rightly, but its differences are about as far off as the measured ones are large. Against films' etch rates it's 27 kJ/mol (30%) off for Si, Ge and their compounds, and 44 (54%) too low for metals' oxides. It orders only 24 of 35 clear pairs of films rightly, and wrongly makes nitride faster than silica in dilute HF, and Ge slower than Si in H₂O₂.", "A metal starts with at most four neighbours here, fewer than it has in many solids, and so may react far more easily than its film. Its levels include its uptake of water, which is taken to be fast, so they aren't like for like with a nonmetal's. It can take up only the case's own few waters, which it shares with any second metal, so it may still have too few.", "The etchant's parts start together, and the cost of bringing them together from a dilute bath is left out."], "members": [{"member": "[Al(OH)₃–NH₂]⁻", "note": "Binding first. Its zero leaves out the coming together of HF and H₃O⁺ from a dilute bath, whose free energy is +21 kJ/mol by ωB97M-V at 1 mol/L, from three waters round each.", "ωB97M-V": 28.0, "PBE0-D3(BJ)": 24.9, "r²SCAN-D4": 28.4, "LC-ωPBE-D3(BJ)": 29.6, "CCSD(T)": 29.4, "ωB97M-V in C-PCM": 23.6}, {"member": "[Ga(OH)₃–NH₂]⁻", "note": "Binding first. Its zero leaves out the coming together of HF and H₃O⁺ from a dilute bath, whose free energy is +21 kJ/mol by ωB97M-V at 1 mol/L, from three waters round each.", "ωB97M-V": 35.0, "PBE0-D3(BJ)": 39.5, "r²SCAN-D4": 33.8, "LC-ωPBE-D3(BJ)": 38.2, "ωB97M-V in C-PCM": 31.9}, {"member": "[In(OH)₃–NH₂]⁻", "note": "Binding first. Its zero leaves out the coming together of HF and H₃O⁺ from a dilute bath, whose free energy is +21 kJ/mol by ωB97M-V at 1 mol/L, from three waters round each.", "ωB97M-V": 47.0, "PBE0-D3(BJ)": 45.4, "r²SCAN-D4": 48.9, "LC-ωPBE-D3(BJ)": 49.3, "ωB97M-V in C-PCM": 49.6}], "agreement": {"margin": 4.0, "all methods": {"on_each_member's_sign": {"agree": 3, "disagree": 0}, "on_each_pair's_order": {"agree": 3, "disagree": 0}}, "PBE0-D3(BJ) against ωB97M-V": {"on_each_member's_sign": {"agree": 3, "disagree": 0}, "on_each_pair's_order": {"agree": 3, "disagree": 0}, "mean_difference": -0.0667, "mean_absolute_difference_as_percent_of_the_mean_size": 8.4, "mean_absolute_difference_in_changes_between_members_as_percent_of_their_mean_size": 40.0}, "r²SCAN-D4 against ωB97M-V": {"on_each_member's_sign": {"agree": 3, "disagree": 0}, "on_each_pair's_order": {"agree": 3, "disagree": 0}, "mean_difference": 0.367, "mean_absolute_difference_as_percent_of_the_mean_size": 3.2, "mean_absolute_difference_in_changes_between_members_as_percent_of_their_mean_size": 16.3}, "LC-ωPBE-D3(BJ) against ωB97M-V": {"on_each_member's_sign": {"agree": 3, "disagree": 0}, "on_each_pair's_order": {"agree": 3, "disagree": 0}, "mean_difference": 2.37, "mean_absolute_difference_as_percent_of_the_mean_size": 6.5, "mean_absolute_difference_in_changes_between_members_as_percent_of_their_mean_size": 8.4}, "ωB97M-V in C-PCM against ωB97M-V": {"on_each_member's_sign": {"agree": 3, "disagree": 0}, "on_each_pair's_order": {"agree": 3, "disagree": 0}, "mean_difference": -1.63, "mean_absolute_difference_as_percent_of_the_mean_size": 9.2, "mean_absolute_difference_in_changes_between_members_as_percent_of_their_mean_size": 36.8}}}, {"quantity": "the path's highest free energy above the separate reactants at 25 °C, in kJ/mol", "methods_and_checks": ["Each cluster is a free molecule, whose name gives the bond that breaks after a dash, or as atoms 1 and 2 of its SMILES, and one step's rate isn't a film's etch rate. The functionals' values are def2-TZVPD single points by PySCF 2.15.1, in SMD water unless another continuum is named, on B3LYP-D4's structures, which a learned potential proposed, and with B3LYP-D4's vibrations. Any CCSD(T) is Psi4 1.11's DLPNO, with MP2's correction to the basis limit and ωB97M-V's solvation. The separate reactants are the cluster alone, and the etchant with its waters, each at 1 mol/L but for water, which is pure. Every method's barrier is along the path whose top is the lowest found by ωB97M-V, though it may start from a minimum beside that path, and every method's highest free energy is on that same path, which needn't be the lowest by the other methods. These calculations missed their check against measurements. ωB97M-V's barriers are 13 kJ/mol (17%) off on average for molecules in water, and order 49 of 53 clearly different pairs rightly, but its differences are about as far off as the measured ones are large. Against films' etch rates it's 27 kJ/mol (30%) off for Si, Ge and their compounds, and 44 (54%) too low for metals' oxides. It orders only 24 of 35 clear pairs of films rightly, and wrongly makes nitride faster than silica in dilute HF, and Ge slower than Si in H₂O₂.", "A metal starts with at most four neighbours here, fewer than it has in many solids, and so may react far more easily than its film. Its levels include its uptake of water, which is taken to be fast, so they aren't like for like with a nonmetal's. It can take up only the case's own few waters, which it shares with any second metal, so it may still have too few.", "The etchant's parts start together, and the cost of bringing them together from a dilute bath is left out."], "members": [{"member": "[Al(OH)₃–NH₂]⁻", "ωB97M-V": -112.6, "PBE0-D3(BJ)": -108.9, "r²SCAN-D4": -115.4, "LC-ωPBE-D3(BJ)": -108.8, "CCSD(T)": -111.9, "ωB97M-V in C-PCM": -134.6}, {"member": "[Ga(OH)₃–NH₂]⁻", "ωB97M-V": -105.0, "PBE0-D3(BJ)": -101.6, "r²SCAN-D4": -104.9, "LC-ωPBE-D3(BJ)": -99.1, "ωB97M-V in C-PCM": -124.4}, {"member": "[In(OH)₃–NH₂]⁻", "ωB97M-V": -130.4, "PBE0-D3(BJ)": -119.0, "r²SCAN-D4": -131.3, "LC-ωPBE-D3(BJ)": -123.1, "ωB97M-V in C-PCM": -158.9}], "agreement": {"margin": 4.0, "all methods": {"on_each_member's_sign": {"agree": 3, "disagree": 0}, "on_each_pair's_order": {"agree": 3, "disagree": 0}}, "PBE0-D3(BJ) against ωB97M-V": {"on_each_member's_sign": {"agree": 3, "disagree": 0}, "on_each_pair's_order": {"agree": 3, "disagree": 0}, "mean_difference": 6.17, "mean_absolute_difference_as_percent_of_the_mean_size": 5.3, "mean_absolute_difference_in_changes_between_members_as_percent_of_their_mean_size": 31.5}, "r²SCAN-D4 against ωB97M-V": {"on_each_member's_sign": {"agree": 3, "disagree": 0}, "on_each_pair's_order": {"agree": 3, "disagree": 0}, "mean_difference": -1.2, "mean_absolute_difference_as_percent_of_the_mean_size": 1.1, "mean_absolute_difference_in_changes_between_members_as_percent_of_their_mean_size": 11.4}, "LC-ωPBE-D3(BJ) against ωB97M-V": {"on_each_member's_sign": {"agree": 3, "disagree": 0}, "on_each_pair's_order": {"agree": 3, "disagree": 0}, "mean_difference": 5.67, "mean_absolute_difference_as_percent_of_the_mean_size": 4.9, "mean_absolute_difference_in_changes_between_members_as_percent_of_their_mean_size": 13.8}, "ωB97M-V in C-PCM against ωB97M-V": {"on_each_member's_sign": {"agree": 3, "disagree": 0}, "on_each_pair's_order": {"agree": 3, "disagree": 0}, "mean_difference": -23.3, "mean_absolute_difference_as_percent_of_the_mean_size": 20.1, "mean_absolute_difference_in_changes_between_members_as_percent_of_their_mean_size": 35.8}}}]}